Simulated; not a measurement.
{"material": "F-43m CdTe(110) on R-3m KLaTe₂(10-14)", "family": "junctions of semiconductors and insulators", "design": {"substrate": "KLaTe2", "film": "CdTe", "fit": 1}, "method": "One abrupt interface between two stoichiometric slabs in vacuum, at 0 K, with the film strained to the substrate. Indices are on the axes of each space group's standard setting. Each crystal was relaxed beforehand in r²SCAN+rVV10 in VASP. The learned potential PET-MAD ranked its faces and endings, and with D3 chose the arrangement, and but for magnetic metals and some other magnets set the film's thinning and inner displacements and each slab's far face, which DFT holds as they are. r²SCAN+rVV10 in our DFT code (PAW, 480 eV, dipole correction) relaxed up to 6 Å on each side of the interface, and the same atoms of each slab alone, for up to three pairs of endings. The values are those of the pair with the highest work of separation less the cost of its two cuts, which is the potential's less what the bare slabs gain in DFT. Band edges are those of the unstrained bulk crystals in HSE06, plus any spin–orbit shift from r²SCAN in VASP, lined up by the atoms' potentials in each slab's middle, and followed to the interface along any field there.", "check_against_measurements": {"summary": "The valence offsets were compared with published measurements on 103 pairs, whatever face was measured, and the conduction offsets on 40, many of them derived from measured gaps. They were 0.91 and 0.93 eV off (root mean square). Half of the valence offsets were within 0.38 eV, but 19 missed by over 1 eV, and the worst by 3.9 eV. Sorted afterwards, those with a face that is said to be made neutral by a partly filled plane, or with a warning of a field, did no better than predicting no change, and those with a gap of over 6 eV were about 1.2 eV off. The work and the dipole are unchecked. About a fifth of the library was added after this comparison: most of its magnets, ordered alloys and semimetals, every crystal of over 24 atoms, and those with Pr, Nd or a noble gas.", "properties": {"valence offset": {"bar": "missed, with a mean error in a change of 0.92 eV, against a bar of 0.35 and 1.76 for predicting no change", "least_change_taken_as_resolved": "0.95 eV"}, "conduction offset": {"bar": "missed, with a mean error in a change of 0.70 eV, against a bar of 0.35 and 1.42 for predicting no change", "least_change_taken_as_resolved": "0.95 eV"}}}, "known_limit": "Our DFT code often warns that a k-mesh, which is shifted off Γ, lacks the crystal's symmetry. For 107 bulk crystals with that warning, the HSE06 gaps were within 0.1 eV of VASP's. Its effect on the slabs is untested.", "warnings": ["Nothing tests how far the two crystals would react in time, or whether this interface could be grown. Other faces, endings or oxygen contents can give very different values."], "substrate": {"formula": "KLaTe2", "space_group": "R-3m", "lattice_lengths_A": [4.692, 4.692, 24.261], "face": "(10-14)", "cells_in_the_ending": 1, "outer_planes_before_relaxing": "KLaTe₂, KLaTe₂ at 3.5 Å", "on_the_relaxed_bare_face": "each element's outermost atom lies at a depth of 0.0 Å for Te, 0.1 Å for K and 0.4 Å for La", "hse06_gap_eV": 1.96, "r2scan_rvv10_gap_without_spin_orbit_coupling_eV": 1.93, "spin_orbit_coupling_included": true, "bare_ionisation_energy_eV": 4.82, "bare_electron_affinity_eV": 2.86}, "film": {"formula": "CdTe", "space_group": "F-43m", "lattice_lengths_A": [6.527, 6.527, 6.527], "face": "(110)", "cells_in_the_ending": 1, "outer_planes_before_relaxing": "CdTe, CdTe at 2.3 Å", "on_the_relaxed_bare_face": "each element's outermost atom lies at a depth of 0.0 Å for Te and 0.8 Å for Cd", "note": "The lattice lengths are the unstrained crystal's, and the bare levels the strained film's.", "hse06_gap_eV": 1.29, "r2scan_rvv10_gap_without_spin_orbit_coupling_eV": 1.17, "spin_orbit_coupling_included": true, "bare_ionisation_energy_eV": 5.45, "bare_electron_affinity_eV": 4.16}, "fit": "3 cells of CdTe(110) on 2 of KLaTe₂(10-14), with [1-10] along [1-210], in 91.3 Å² and 108 atoms; the film is strained by +1.7% and −0.6% in the plane and −0.1% along its normal", "values": {"valence_offset_eV": 0.31, "conduction_offset_eV": -0.36, "work_of_separation_J_per_m2": 0.44, "shortest_distance_across_A": 2.92, "interface_dipole_eV": 0.94, "alignment": "straddling (type I), with the lower conduction edge in CdTe and the higher valence edge in CdTe"}, "standard_errors": {}, "definitions": {"valence_offset_eV": "The film's valence edge less the substrate's.", "conduction_offset_eV": "The film's conduction edge less the substrate's.", "work_of_separation_J_per_m2": "The energy to part the interface into two relaxed slabs, with the film still strained.", "shortest_distance_across_A": "The shortest distance between an atom of the substrate and one of the film.", "interface_dipole_eV": "How far joining raises the film's levels against the substrate's, from where a common vacuum level puts them."}, "search": ["the learned potential PET-MAD, with D3's dispersion, relaxed 32 placings, and has a work of separation of 0.45 J/m² for this one", "KLaTe₂ ends, before relaxing and in one cell of its face, in KLaTe₂, KLaTe₂ at 3.5 Å", "CdTe ends, before relaxing and in one cell of its face, in CdTe, CdTe at 2.3 Å"], "other_endings": [], "bonding": "shortest distance across 2.92 Å (Cd–Te, the film's atom first); contacts within 1.17 times their covalent radii and 0.7 Å of both atoms' shortest: Cd–Te 3.3 per nm² at 2.92–3.06 Å, Te–La 2.2 per nm² at 3.21–3.29 Å, Te–K 1.1 per nm² at 3.21 Å", "structure": {"cell_A": [[4.692, 0.0, 0.0], [0.0, 19.468, 0.0], [0.0, 0.0, 56.0]], "symbols": "Te K La Te Te K La Te Te K La Te Te K La Te Te K La Te Te K La Te Te K La Te Te K La Te Te K La Te Te K La Te Te K La Te Te K La Te Cd Te Cd Te Cd Te Cd Te Cd Te Cd Te Cd Te Cd Te Cd Te Cd Te Cd Te Cd Te Cd Te Cd Te Cd Te Cd Te Cd Te Cd Te Cd Te Cd Te Cd Te Cd Te Cd Te Cd Te Cd Te Cd Te Cd Te Cd Te Cd Te Cd Te", "substrate_atoms": 48, "positions_from_the_learned_potential_A": [[0.0, 1.09, 7.57], [2.35, 8.15, 7.72], [2.35, 3.17, 7.95], [4.69, 5.43, 7.87], [2.35, 3.32, 11.07], [4.69, 0.67, 11.09], [0.0, 5.57, 11.1], [2.34, 7.78, 11.24], [0.0, 5.58, 14.35], [2.35, 2.95, 14.48], [2.35, 7.82, 14.48], [4.69, 0.32, 14.61], [2.35, 7.85, 17.72], [4.69, 5.21, 17.86], [4.69, 0.34, 17.86], [2.35, 2.58, 17.99], [4.69, 0.41, 21.11], [2.35, 7.54, 21.15], [2.35, 2.65, 21.28], [4.69, 4.86, 21.4], [2.35, 2.86, 24.65], [0.0, 19.24, 24.42], [0.01, 5.17, 24.62], [2.34, 7.39, 24.56], [0.0, 10.82, 7.57], [2.35, 17.89, 7.72], [2.35, 12.9, 7.95], [4.69, 15.16, 7.87], [2.35, 13.05, 11.07], [4.69, 10.41, 11.09], [0.0, 15.3, 11.1], [2.34, 17.52, 11.24], [0.0, 15.32, 14.35], [2.35, 12.68, 14.48], [2.35, 17.55, 14.48], [4.69, 10.05, 14.61], [2.35, 17.58, 17.72], [4.69, 14.94, 17.86], [4.69, 10.08, 17.86], [2.35, 12.31, 17.99], [0.0, 10.11, 21.06], [2.35, 17.15, 21.28], [2.35, 12.33, 21.17], [4.69, 14.58, 21.32], [2.35, 12.29, 24.3], [0.01, 9.9, 24.69], [0.01, 14.44, 24.55], [2.35, 16.61, 25.03], [0.0, 4.64, 47.65], [2.35, 3.36, 48.43], [2.35, 8.42, 46.02], [4.69, 6.81, 45.91], [4.69, 5.11, 43.64], [2.34, 3.52, 43.64], [2.34, 1.87, 41.34], [4.69, 6.76, 41.34], [4.69, 5.11, 39.03], [2.34, 3.52, 39.03], [2.34, 8.36, 36.73], [4.69, 6.76, 36.73], [4.69, 5.11, 34.42], [2.34, 3.52, 34.42], [2.34, 8.36, 32.12], [4.69, 6.76, 32.12], [4.69, 4.89, 30.06], [2.34, 3.42, 29.8], [2.34, 7.86, 27.58], [4.68, 6.34, 27.67], [0.0, 17.62, 47.65], [2.35, 16.34, 48.43], [2.35, 1.93, 46.02], [4.69, 0.32, 45.91], [4.69, 18.09, 43.64], [2.34, 16.49, 43.64], [2.34, 14.85, 41.34], [4.69, 0.27, 41.34], [4.69, 18.09, 39.03], [2.34, 16.49, 39.03], [2.34, 1.87, 36.73], [4.69, 0.27, 36.73], [4.69, 18.09, 34.42], [2.34, 16.49, 34.42], [2.34, 1.87, 32.12], [4.69, 0.27, 32.12], [0.0, 18.14, 29.84], [2.34, 16.58, 29.9], [2.33, 1.76, 27.49], [4.68, 0.27, 27.58], [0.0, 11.13, 47.65], [2.35, 9.85, 48.43], [2.35, 14.91, 46.02], [4.69, 13.3, 45.91], [4.69, 11.6, 43.64], [2.34, 10.01, 43.64], [2.34, 8.36, 41.34], [4.69, 13.25, 41.34], [4.69, 11.6, 39.03], [2.34, 10.01, 39.03], [2.34, 14.85, 36.73], [4.69, 13.25, 36.73], [4.69, 11.6, 34.42], [2.34, 10.01, 34.42], [2.34, 14.85, 32.12], [4.69, 13.25, 32.12], [0.01, 11.59, 29.78], [2.35, 9.91, 29.61], [2.35, 15.1, 27.55], [0.0, 13.46, 27.6]], "relaxed_positions_A": [[0.0, 1.09, 7.57], [2.35, 8.15, 7.72], [2.35, 3.17, 7.95], [4.69, 5.43, 7.87], [2.35, 3.32, 11.07], [4.69, 0.67, 11.09], [0.0, 5.57, 11.1], [2.34, 7.78, 11.24], [0.0, 5.58, 14.35], [2.35, 2.95, 14.48], [2.35, 7.82, 14.48], [4.69, 0.32, 14.61], [2.35, 7.85, 17.72], [4.69, 5.21, 17.86], [4.69, 0.34, 17.86], [2.35, 2.58, 17.99], [4.69, 0.41, 21.1], [2.35, 7.54, 21.16], [2.35, 2.65, 21.28], [4.69, 4.87, 21.4], [2.35, 2.85, 24.65], [0.0, 19.24, 24.42], [0.0, 5.16, 24.63], [2.35, 7.39, 24.56], [0.0, 10.82, 7.57], [2.35, 17.89, 7.72], [2.35, 12.9, 7.95], [4.69, 15.16, 7.87], [2.35, 13.05, 11.07], [4.69, 10.41, 11.09], [0.0, 15.3, 11.1], [2.34, 17.52, 11.24], [0.0, 15.32, 14.35], [2.35, 12.68, 14.48], [2.35, 17.55, 14.48], [4.69, 10.05, 14.61], [2.35, 17.58, 17.72], [4.69, 14.94, 17.86], [4.69, 10.08, 17.86], [2.35, 12.31, 17.99], [0.0, 10.11, 21.07], [2.35, 17.16, 21.28], [2.35, 12.33, 21.18], [4.69, 14.59, 21.33], [2.35, 12.28, 24.32], [0.0, 9.89, 24.71], [0.0, 14.43, 24.55], [2.35, 16.6, 25.05], [0.0, 4.63, 47.66], [2.35, 3.35, 48.45], [2.35, 8.41, 46.04], [4.69, 6.79, 45.92], [4.69, 5.1, 43.66], [2.34, 3.51, 43.66], [2.34, 1.86, 41.35], [4.69, 6.75, 41.35], [4.69, 5.1, 39.05], [2.34, 3.51, 39.05], [2.34, 8.35, 36.74], [4.69, 6.75, 36.74], [4.69, 5.1, 34.44], [2.34, 3.51, 34.44], [2.34, 8.35, 32.13], [4.69, 6.75, 32.13], [4.69, 4.88, 30.08], [2.34, 3.41, 29.82], [2.34, 7.85, 27.58], [4.69, 6.34, 27.7], [0.0, 17.61, 47.66], [2.35, 16.33, 48.45], [2.35, 1.92, 46.04], [4.69, 0.31, 45.92], [4.69, 18.08, 43.66], [2.34, 16.48, 43.66], [2.34, 14.83, 41.35], [4.69, 0.26, 41.35], [4.69, 18.08, 39.05], [2.34, 16.48, 39.05], [2.34, 1.86, 36.74], [4.69, 0.26, 36.74], [4.69, 18.08, 34.44], [2.34, 16.48, 34.44], [2.34, 1.86, 32.13], [4.69, 0.26, 32.13], [-0.0, 18.13, 29.85], [2.34, 16.57, 29.91], [2.34, 1.75, 27.5], [4.69, 0.26, 27.59], [0.0, 11.12, 47.66], [2.35, 9.84, 48.45], [2.35, 14.9, 46.04], [4.69, 13.28, 45.92], [4.69, 11.59, 43.66], [2.34, 9.99, 43.66], [2.34, 8.35, 41.35], [4.69, 13.24, 41.35], [4.69, 11.59, 39.05], [2.34, 9.99, 39.05], [2.34, 14.83, 36.74], [4.69, 13.24, 36.74], [4.69, 11.59, 34.44], [2.34, 9.99, 34.44], [2.34, 14.83, 32.13], [4.69, 13.24, 32.13], [-0.0, 11.58, 29.79], [2.35, 9.91, 29.63], [2.35, 15.08, 27.54], [0.0, 13.43, 27.6]], "largest_force_eV_per_A": 0.018}, "run_times": ["structure search with the learned potential PET-MAD and D3 (108 atoms): 205 s on 16 vCPUs (AMD EPYC).", "r²SCAN+rVV10 potentials and edges of a bulk crystal in our DFT code, 2 runs (2 to 4 atoms): 4 to 5 s each on 16 vCPUs (AMD EPYC).", "HSE06 band edges of a bulk crystal in our DFT code, 2 runs (2 to 4 atoms): 9 s each on 16 vCPUs (AMD EPYC).", "r²SCAN+rVV10 relaxation of a slab in our DFT code, 3 runs (48 to 108 atoms): 66 to 288 s each on 16 vCPUs (AMD EPYC, Intel Xeon).", "r²SCAN+rVV10 single point of a slab in our DFT code, 3 runs (48 to 108 atoms): 50 to 188 s each on 16 vCPUs (AMD EPYC, Intel Xeon)."]}